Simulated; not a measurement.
{"series": "Wet etching by HF₂⁻, with 3 further water molecules: Si–H, with F or GeH₃ on the centre", "what_changes": "the number of GeH₃ groups on the centre", "about": "These values are gathered from the members' own records, and the series may have further members that aren't given here. A pair of members is compared in the methods that have both. The methods disagree on it if two put it in opposite orders, each by more than any stated margin, and it's otherwise too close to tell if one is within that margin. Signs are counted likewise. A percentage is null where the mean size is within the margin. Agreement between methods doesn't show that they're right.", "quantities": [{"quantity": "the free-energy barrier at 25 °C, in kJ/mol, as the largest rise from the separate reactants, their complex or an intermediate", "methods_and_checks": ["Each cluster is a free molecule, whose name gives the bond that breaks after a dash, or as atoms 1 and 2 of its SMILES, and one step's rate isn't a film's etch rate. The functionals' values are def2-TZVPD single points by PySCF 2.15.1, in SMD water unless another continuum is named, on B3LYP-D4's structures, which a learned potential proposed, and with B3LYP-D4's vibrations. Any CCSD(T) is Psi4 1.11's DLPNO, with MP2's correction to the basis limit and ωB97M-V's solvation. The separate reactants are the cluster alone, and the etchant with its waters, each at 1 mol/L but for water, which is pure. Every method's barrier is along the path whose top is the lowest found by ωB97M-V, though it may start from a minimum beside that path, and every method's highest free energy is on that same path, which needn't be the lowest by the other methods. These calculations missed their check against measurements. ωB97M-V's barriers are 13 kJ/mol (17%) off on average for molecules in water, and order 49 of 53 clearly different pairs rightly, but its differences are about as far off as the measured ones are large. Against films' etch rates it's 27 kJ/mol (30%) off for Si, Ge and their compounds, and 44 (54%) too low for metals' oxides. It orders only 24 of 35 clear pairs of films rightly, and wrongly makes nitride faster than silica in dilute HF, and Ge slower than Si in H₂O₂."], "members": [{"member": "SiF₃–H", "note": "Associative. Its record lists a doubt.", "ωB97M-V": 39.4, "PBE0-D3(BJ)": 38.9, "r²SCAN-D4": 32.8, "LC-ωPBE-D3(BJ)": 42.7, "CCSD(T)": 44.5, "ωB97M-V in C-PCM": 39.6}, {"member": "Si(GeH₃)F₂–H", "note": "Associative.", "ωB97M-V": 35.9, "PBE0-D3(BJ)": 37.1, "r²SCAN-D4": 27.4, "LC-ωPBE-D3(BJ)": 47.1, "ωB97M-V in C-PCM": 32.4}, {"member": "Si(GeH₃)₂F–H", "note": "Associative.", "ωB97M-V": 68.6, "PBE0-D3(BJ)": 69.1, "r²SCAN-D4": 49.5, "LC-ωPBE-D3(BJ)": 85.1, "ωB97M-V in C-PCM": 61.1}, {"member": "Si(GeH₃)₃–H", "note": "Associative.", "ωB97M-V": 99.6, "PBE0-D3(BJ)": 100.2, "r²SCAN-D4": 86.5, "LC-ωPBE-D3(BJ)": 106.9, "ωB97M-V in C-PCM": 97.7}], "agreement": {"margin": 4.0, "all methods": {"on_each_member's_sign": {"agree": 4, "disagree": 0}, "on_each_pair's_order": {"agree": 5, "disagree": 1}}, "PBE0-D3(BJ) against ωB97M-V": {"on_each_member's_sign": {"agree": 4, "disagree": 0}, "on_each_pair's_order": {"agree": 5, "disagree": 0, "too_close_to_tell": 1}, "mean_difference": 0.45, "mean_absolute_difference_as_percent_of_the_mean_size": 1.1, "mean_absolute_difference_in_changes_between_members_as_percent_of_their_mean_size": 2.4}, "r²SCAN-D4 against ωB97M-V": {"on_each_member's_sign": {"agree": 4, "disagree": 0}, "on_each_pair's_order": {"agree": 5, "disagree": 0, "too_close_to_tell": 1}, "mean_difference": -11.8, "mean_absolute_difference_as_percent_of_the_mean_size": 19.4, "mean_absolute_difference_in_changes_between_members_as_percent_of_their_mean_size": 19.1}, "LC-ωPBE-D3(BJ) against ωB97M-V": {"on_each_member's_sign": {"agree": 4, "disagree": 0}, "on_each_pair's_order": {"agree": 5, "disagree": 0, "too_close_to_tell": 1}, "mean_difference": 9.58, "mean_absolute_difference_as_percent_of_the_mean_size": 15.7, "mean_absolute_difference_in_changes_between_members_as_percent_of_their_mean_size": 19.7}, "ωB97M-V in C-PCM against ωB97M-V": {"on_each_member's_sign": {"agree": 4, "disagree": 0}, "on_each_pair's_order": {"agree": 5, "disagree": 0, "too_close_to_tell": 1}, "mean_difference": -3.17, "mean_absolute_difference_as_percent_of_the_mean_size": 5.4, "mean_absolute_difference_in_changes_between_members_as_percent_of_their_mean_size": 11.2}}}, {"quantity": "the path's highest free energy above the separate reactants at 25 °C, in kJ/mol", "methods_and_checks": ["Each cluster is a free molecule, whose name gives the bond that breaks after a dash, or as atoms 1 and 2 of its SMILES, and one step's rate isn't a film's etch rate. The functionals' values are def2-TZVPD single points by PySCF 2.15.1, in SMD water unless another continuum is named, on B3LYP-D4's structures, which a learned potential proposed, and with B3LYP-D4's vibrations. Any CCSD(T) is Psi4 1.11's DLPNO, with MP2's correction to the basis limit and ωB97M-V's solvation. The separate reactants are the cluster alone, and the etchant with its waters, each at 1 mol/L but for water, which is pure. Every method's barrier is along the path whose top is the lowest found by ωB97M-V, though it may start from a minimum beside that path, and every method's highest free energy is on that same path, which needn't be the lowest by the other methods. These calculations missed their check against measurements. ωB97M-V's barriers are 13 kJ/mol (17%) off on average for molecules in water, and order 49 of 53 clearly different pairs rightly, but its differences are about as far off as the measured ones are large. Against films' etch rates it's 27 kJ/mol (30%) off for Si, Ge and their compounds, and 44 (54%) too low for metals' oxides. It orders only 24 of 35 clear pairs of films rightly, and wrongly makes nitride faster than silica in dilute HF, and Ge slower than Si in H₂O₂."], "members": [{"member": "SiF₃–H", "ωB97M-V": 39.4, "PBE0-D3(BJ)": 38.9, "r²SCAN-D4": 32.8, "LC-ωPBE-D3(BJ)": 42.7, "CCSD(T)": 44.5, "ωB97M-V in C-PCM": 39.6}, {"member": "Si(GeH₃)F₂–H", "ωB97M-V": 35.9, "PBE0-D3(BJ)": 37.1, "r²SCAN-D4": 27.4, "LC-ωPBE-D3(BJ)": 47.1, "ωB97M-V in C-PCM": 32.4}, {"member": "Si(GeH₃)₂F–H", "ωB97M-V": 68.6, "PBE0-D3(BJ)": 69.1, "r²SCAN-D4": 49.5, "LC-ωPBE-D3(BJ)": 85.1, "ωB97M-V in C-PCM": 61.1}, {"member": "Si(GeH₃)₃–H", "ωB97M-V": 99.6, "PBE0-D3(BJ)": 100.2, "r²SCAN-D4": 86.5, "LC-ωPBE-D3(BJ)": 106.9, "ωB97M-V in C-PCM": 97.7}], "agreement": {"margin": 4.0, "all methods": {"on_each_member's_sign": {"agree": 4, "disagree": 0}, "on_each_pair's_order": {"agree": 5, "disagree": 1}}, "PBE0-D3(BJ) against ωB97M-V": {"on_each_member's_sign": {"agree": 4, "disagree": 0}, "on_each_pair's_order": {"agree": 5, "disagree": 0, "too_close_to_tell": 1}, "mean_difference": 0.45, "mean_absolute_difference_as_percent_of_the_mean_size": 1.1, "mean_absolute_difference_in_changes_between_members_as_percent_of_their_mean_size": 2.4}, "r²SCAN-D4 against ωB97M-V": {"on_each_member's_sign": {"agree": 4, "disagree": 0}, "on_each_pair's_order": {"agree": 5, "disagree": 0, "too_close_to_tell": 1}, "mean_difference": -11.8, "mean_absolute_difference_as_percent_of_the_mean_size": 19.4, "mean_absolute_difference_in_changes_between_members_as_percent_of_their_mean_size": 19.1}, "LC-ωPBE-D3(BJ) against ωB97M-V": {"on_each_member's_sign": {"agree": 4, "disagree": 0}, "on_each_pair's_order": {"agree": 5, "disagree": 0, "too_close_to_tell": 1}, "mean_difference": 9.58, "mean_absolute_difference_as_percent_of_the_mean_size": 15.7, "mean_absolute_difference_in_changes_between_members_as_percent_of_their_mean_size": 19.7}, "ωB97M-V in C-PCM against ωB97M-V": {"on_each_member's_sign": {"agree": 4, "disagree": 0}, "on_each_pair's_order": {"agree": 5, "disagree": 0, "too_close_to_tell": 1}, "mean_difference": -3.17, "mean_absolute_difference_as_percent_of_the_mean_size": 5.4, "mean_absolute_difference_in_changes_between_members_as_percent_of_their_mean_size": 11.2}}}]}